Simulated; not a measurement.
{"material": "amorphous Ge₄₀Se₆₀", "family": "chalcogenide glasses", "design": {"Ge": 40, "As": 0, "Sb": 0, "Si": 0, "Ga": 0, "chalcogens": {"Se": 100}}, "nominal_atomic_percent": {"Ge": 40, "Se": 60.0}, "method": "One small cell of this glass, which a learned potential quenched from the melt. r²SCAN-D3 in the DFT code relaxed the atoms without spin, in a cell whose volume the potential had set, and HSE06 was run on the result. A gap lies between a cell's highest filled and lowest empty levels at Γ. The gap without tail states leaves about four orbitals per hundred atoms out of each band. The formation energy is from the elements' crystals, with no correction. The quench is many orders of magnitude faster than any real melt's, and the glass has no hydrogen or pores, so a deposited film may be denser or lighter. This composition may crystallise or unmix when it is really melted. In tests r²SCAN-D3 lowered the potential's resting cells by 20 to 75 meV/atom, so the potential's structures are approximate.", "check_against_measurements": "None of these values has been checked against measurements.", "atoms_in_the_cell": {"Ge": 32, "Se": 48}, "shows_crystalline_order": false, "formation_energy_ev_per_atom": -0.169, "r2scan_gap_ev": 0.69, "r2scan_gap_without_tail_states_ev": 1.477, "hse06_gap_ev": 1.09, "hse06_gap_without_tail_states_ev": 1.962, "relaxation": {"converged": true, "steps": 13, "energy_change_ev": -2.658, "largest_force_left_ev_per_angstrom": 0.049}, "structure_from_the_learned_potential": {"cubic_cell_side_angstrom": 13.238, "positions_angstrom": {"Ge": [[2.041, 1.847, 2.354], [4.189, 5.52, 11.336], [2.099, 9.25, 2.262], [7.799, 13.197, 0.786], [10.279, 1.5, 6.833], [6.178, 10.057, 7.852], [5.425, 9.36, 4.33], [3.062, 2.039, 6.223], [5.593, 2.938, 0.111], [10.157, 10.344, 1.181], [5.069, 6.666, 1.392], [5.94, 3.887, 5.76], [4.667, 12.796, 8.276], [8.795, 5.078, 6.278], [10.347, 11.312, 7.216], [2.841, 12.483, 0.653], [7.755, 9.735, 1.556], [12.533, 6.108, 1.984], [0.736, 4.49, 10.109], [9.648, 2.928, 3.796], [11.284, 1.674, 10.285], [5.209, 1.002, 11.604], [10.75, 5.14, 11.875], [2.407, 7.724, 8.888], [9.617, 8.204, 8.423], [9.036, 7.894, 12.182], [12.129, 9.418, 2.552], [3.353, 4.217, 7.708], [2.175, 4.224, 1.172], [10.903, 12.802, 4.167], [0.833, 10.556, 8.849], [0.755, 1.245, 12.168]], "Se": [[9.317, 6.467, 10.168], [8.738, 0.915, 5.048], [6.696, 11.748, 2.325], [6.969, 12.604, 11.895], [9.653, 6.179, 0.498], [12.101, 13.195, 6.556], [7.597, 2.251, 1.33], [0.761, 10.502, 3.728], [1.308, 5.34, 3.137], [1.203, 5.753, 8.055], [0.342, 8.285, 0.879], [5.628, 8.185, 6.562], [6.353, 4.811, 11.991], [3.593, 7.723, 3.393], [2.162, 9.3, 7.166], [11.519, 7.467, 3.751], [7.162, 4.267, 7.769], [1.312, 8.877, 10.617], [3.54, 10.244, 0.673], [9.346, 1.161, 8.977], [10.171, 12.771, 1.042], [10.525, 2.798, 12.255], [10.02, 10.646, 4.818], [6.882, 8.781, 12.723], [3.081, 6.742, 13.044], [13.013, 5.889, 11.762], [4.016, 5.236, 5.592], [4.679, 10.795, 9.566], [10.588, 9.685, 12.137], [5.544, 1.529, 9.278], [1.272, 1.758, 4.62], [6.164, 12.031, 6.547], [9.258, 7.405, 6.236], [2.931, 13.072, 11.565], [4.549, 4.227, 2.082], [11.731, 9.34, 7.966], [12.449, 12.979, 10.975], [7.645, 4.61, 4.164], [4.128, 0.618, 2.056], [12.724, 2.922, 8.873], [5.262, 1.699, 5.252], [8.215, 9.994, 9.144], [2.824, 3.575, 10.896], [7.353, 8.144, 3.255], [0.618, 0.048, 1.241], [10.864, 3.776, 6.061], [2.493, 0.063, 7.503], [4.608, 6.94, 9.442]]}}, "structure_relaxed_by_dft": {"cubic_cell_side_angstrom": 13.238, "positions_angstrom": {"Ge": [[2.021, 1.804, 2.456], [4.124, 5.502, 11.211], [2.23, 9.234, 2.153], [7.974, 13.171, 0.844], [10.075, 1.706, 7.083], [5.949, 10.143, 7.741], [5.389, 9.409, 4.252], [2.72, 2.125, 6.238], [5.739, 2.953, 0.131], [10.316, 10.336, 1.259], [5.146, 6.525, 1.233], [5.799, 4.012, 5.727], [4.565, 12.891, 8.287], [8.686, 5.323, 6.41], [9.988, 11.572, 7.003], [2.972, 12.523, 0.731], [7.942, 9.739, 1.725], [12.574, 6.213, 1.645], [0.701, 4.449, 10.147], [9.58, 3.072, 3.963], [11.359, 1.373, 10.414], [5.372, 1.023, 11.714], [10.646, 4.591, 11.485], [2.361, 7.534, 8.673], [9.461, 8.6, 8.574], [9.124, 7.726, 12.309], [12.244, 9.43, 2.617], [3.363, 4.196, 7.651], [1.995, 3.996, 1.014], [11.145, 13.233, 4.281], [0.999, 10.302, 8.494], [0.487, 1.34, 12.29]], "Se": [[9.194, 6.827, 10.092], [8.658, 1.111, 5.231], [6.828, 11.755, 2.352], [7.261, 12.825, 11.857], [9.481, 5.7, 0.226], [11.862, 0.155, 6.833], [7.759, 2.283, 1.295], [0.913, 10.47, 3.704], [1.054, 5.104, 2.953], [1.182, 5.503, 7.929], [0.429, 8.494, 0.778], [5.73, 8.228, 6.457], [6.317, 4.744, 11.833], [3.674, 7.631, 3.168], [2.084, 8.863, 6.792], [11.506, 7.431, 3.564], [7.064, 4.348, 7.783], [1.188, 8.646, 10.327], [3.563, 10.299, 0.489], [9.229, 1.396, 9.278], [10.324, 12.725, 1.028], [11.115, 2.282, 12.587], [10.611, 10.919, 4.62], [7.101, 8.875, 12.872], [3.169, 6.725, 12.952], [12.946, 5.57, 11.938], [3.93, 5.36, 5.465], [4.368, 10.823, 9.445], [10.812, 9.405, 12.342], [5.571, 1.56, 9.392], [1.06, 1.419, 4.607], [6.015, 12.176, 6.531], [9.675, 7.47, 6.466], [3.228, 0.002, 11.709], [4.487, 3.975, 1.928], [11.381, 10.025, 8.41], [12.618, 12.723, 10.963], [7.622, 4.816, 4.255], [4.125, 0.476, 2.358], [12.76, 2.741, 9.002], [5.078, 1.801, 5.415], [7.78, 10.123, 9.24], [2.827, 3.54, 10.747], [7.496, 8.324, 3.504], [0.688, 13.169, 1.217], [10.734, 3.919, 6.247], [2.395, 0.121, 7.584], [4.579, 6.818, 9.257]]}}, "run_times": ["a learned potential's quench at 0.5 K/ps in LAMMPS, 4 melts to a run, 4 runs (400 atoms): 4,548 to 4,678 s each on 4 vCPUs (Intel Xeon).", "a learned potential's quench of 6 small cells in LAMMPS (80 atoms): 173 s on 4 vCPUs (Intel Xeon).", "r²SCAN-D3 relaxation, 6 runs (80 atoms): 152 to 451 s each on 16 vCPUs (AMD EPYC, Intel Xeon).", "r²SCAN-D3 single point, 6 runs (80 atoms): 10 to 45 s each on 16 vCPUs (AMD EPYC, Intel Xeon).", "HSE06 single point, 6 runs (80 atoms): 27 to 48 s each on 16 vCPUs (AMD EPYC, Intel Xeon)."]}